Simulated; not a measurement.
{"material": "Fm-3m PbTe(110) on P2₁/c XeF₃(010)", "family": "junctions of semiconductors and insulators", "design": {"substrate": "XeF3", "film": "PbTe", "fit": 1}, "method": "Our DFT code. r²SCAN+rVV10 with PAW at 480 eV and a dipole correction, on two stoichiometric slabs that meet at one interface, in vacuum. A metal's slab is about 12 Å thick, and another's about 18 to 22 Å, or less in the densest crystals. The learned potential PET-MAD, with D3, thins the strained film, relaxes each slab's far face, and searches the placings of a few stored endings. It moves a magnetic metal, and some other magnets, only as a whole, and those thin as a usual metal does. For up to three pairs of endings, DFT then relaxes up to 6 Å on each side of the interface, with the rest of the film rigid, and the same atoms of each slab alone. The values are those of the pair with the highest work of separation less the cost of its two cuts, which is the potential's less what the bare slabs gain in DFT. Band edges are the unstrained bulk crystals' in HSE06, plus spin–orbit shifts from r²SCAN in VASP where an element is as heavy as Cu (in a magnet, only with Se, Br, Te or I). They are lined up by the atoms' potentials in each slab's middle, and followed to the interface along any field there. Where a metal's carriers enter r²SCAN's own bands, they are read just behind the relaxed atoms. The crystals were relaxed once beforehand in VASP's r²SCAN+rVV10, and PET-MAD ranked their faces.", "check_against_measurements": {"summary": "The valence offsets were compared with published measurements on 103 pairs, whatever face was measured, and the conduction offsets on 40, many of them derived from measured gaps. They were 0.91 and 0.93 eV off (root mean square). Half of the valence offsets were within 0.38 eV, but 19 missed by over 1 eV, and the worst by 3.9 eV. Sorted afterwards, those with a face that is said to be made neutral by a partly filled plane, or with a warning of a field, did no better than predicting no change, and those with a gap of over 6 eV were about 1.2 eV off. The work and the dipole are unchecked. About a fifth of the library was added after this comparison: most of its magnets, ordered alloys and semimetals, every crystal of over 24 atoms, and those with Pr, Nd or a noble gas.", "properties": {"valence offset": {"bar": "missed, with a mean error in a change of 0.92 eV, against a bar of 0.35 and 1.76 for predicting no change", "least_change_taken_as_resolved": "0.95 eV"}, "conduction offset": {"bar": "missed, with a mean error in a change of 0.70 eV, against a bar of 0.35 and 1.42 for predicting no change", "least_change_taken_as_resolved": "0.95 eV"}}}, "known_limit": "Our DFT code often warns that a k-mesh, which is shifted off Γ, lacks the crystal's symmetry. For 107 bulk crystals with that warning, the HSE06 gaps were within 0.1 eV of VASP's. Its effect on the slabs is untested.", "no_result": "In the learned potential PET-MAD the two crystals' atoms mix at once, so the search found no abrupt interface.", "run_times": ["HSE06 band edges of a bulk crystal in our DFT code, 2 runs (2 to 16 atoms): 7 to 10 s each on 16 vCPUs (AMD EPYC).", "r²SCAN+rVV10 potentials and edges of a bulk crystal in our DFT code, 2 runs (2 to 16 atoms): 8 to 9 s each on 16 vCPUs (AMD EPYC, Intel Xeon)."]}